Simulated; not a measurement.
{"formula": "BaCaSc2F10", "space_group": "I4/mmm", "property": "phonon spectrum", "method": {"name": "harmonic phonons by finite displacements in r²SCAN", "program": "The DFT code for the forces and phonopy 4.13 for the interpolation, with our own scripts for the force constants and sums", "known_error": "In our tests of r²SCAN on insulators without moments, the highest optical frequency at Γ, without any longitudinal shift, was typically 1.3% from the measured one (91 crystals) and the entropy at 298 K 1.2% (62), with nine in ten within about 6 and 4%, but one soft polar mode was 30% too low."}, "notes": ["The force constants are from frozen waves at 4 distinct wavevectors, on a superlattice that is at least 15 Å across.", "The LO–TO splitting is from Born charges and ε∞ found by perturbation theory with r²SCAN.", "The optical frequencies at Γ are without the shift of the longitudinal modes.", "The sums over the modes are given whether or not the crystal survives to each temperature, and leave out anharmonicity and thermal expansion.", "An instability between the calculated wavevectors could be missed, as could a weak one to a uniform strain.", "The Debye temperature is that of a Debye spectrum with the same mean frequency, and can lie far from the usual one, which rests on the sound waves.", "The dispersion's lines are in the reciprocal axes of the conventional cell, and run from Γ up to the wave that doubles the primitive cell. A point with * is interpolated, which is least sure for the lowest branches, and can make a real mode imaginary. At ζ = 0 the longitudinal modes have their shift for that direction.", "Wavevectors q are in the reciprocal axes of the conventional cell.", "The remaining notes are on the crystal's structure and ground state.", "The gap of a halide in r²SCAN is typically 25 to 35% too narrow, by our tests."], "structure": {"cell": {"a": 7.8, "c": 11.408}, "sites": [["Ba", "4d", 0, 0.5, 0.25], ["Ca", "4e", 0, 0, 0.2576], ["Sc", "8h", 0.2615, 0.2615, 0], ["F", "8i", 0.3285, 0, 0], ["F", "16m", 0.1786, 0.1786, 0.1588], ["F", "16n", 0, 0.2319, 0.3943]], "relaxed_in": "r²SCAN", "starting_structure": "a guess, made by putting other elements into another crystal's structure, and relaxing or resizing it with learned potentials"}, "values": {"has_imaginary_modes": false, "highest_frequency_cm-1": 601, "optical_frequencies_at_gamma_cm-1": [65, 72, 72, 85, 88, 88, 98, 103, 103, 127, 131, 131, 154, 156, 170, 170, 174, 174, 175, 176, 197, 207, 207, 208, 208, 214, 218, 218, 227, 233, 239, 239, 245, 245, 246, 247, 250, 250, 256, 274, 275, 275, 279, 279, 296, 301, 302, 322, 322, 325, 325, 335, 336, 336, 358, 361, 361, 362, 367, 372, 376, 376, 379, 380, 380, 380, 382, 388, 404, 412, 412, 412, 421, 423, 461, 461, 472, 487, 500, 500, 508], "highest_longitudinal_frequency_at_gamma_cm-1": 601, "frequencies_at_zone_boundary_cm-1": {"q = (1/2, 1/2, 0)": [56, 68, 72, 73, 75, 94, 94, 96, 108, 112, 119, 133, 134, 146, 155, 160, 160, 162, 166, 174, 182, 183, 189, 193, 201, 205, 208, 210, 211, 218, 226, 228, 229, 232, 234, 246, 256, 261, 261, 262, 268, 277, 283, 285, 288, 290, 291, 295, 303, 315, 319, 319, 320, 322, 328, 332, 340, 346, 346, 349, 350, 354, 360, 360, 365, 371, 374, 377, 384, 384, 396, 397, 400, 413, 422, 432, 435, 448, 478, 495, 508, 517, 537, 556], "q = (1/2, 0, 1/2)": [57, 59, 65, 66, 86, 87, 88, 95, 102, 103, 112, 131, 136, 141, 147, 155, 158, 170, 172, 176, 181, 183, 194, 196, 197, 197, 204, 206, 212, 216, 220, 221, 228, 232, 240, 246, 248, 253, 253, 264, 264, 267, 271, 275, 276, 292, 304, 310, 313, 313, 315, 318, 325, 325, 335, 337, 343, 344, 347, 352, 353, 355, 359, 365, 373, 375, 375, 382, 386, 389, 390, 397, 402, 405, 426, 428, 435, 440, 492, 503, 503, 505, 520, 564], "q = (0, 0, 1)": [59, 59, 66, 66, 73, 92, 92, 93, 104, 111, 111, 135, 141, 141, 148, 155, 160, 175, 177, 177, 184, 184, 187, 188, 199, 209, 209, 211, 218, 222, 222, 227, 234, 234, 239, 239, 242, 242, 243, 259, 264, 267, 267, 267, 283, 283, 302, 305, 305, 315, 315, 315, 315, 331, 334, 341, 344, 344, 345, 350, 352, 361, 361, 364, 364, 377, 377, 377, 379, 383, 385, 394, 402, 402, 431, 431, 433, 445, 449, 504, 504, 513, 538, 591]}, "dispersion_cm-1": {"(ζ, 0, 0)": {"ζ = 0": [0, 0, 0, 65, 72, 72, 85, 88, 98, 101, 103, 103, 127, 131, 133, 154, 156, 170, 170, 174, 174, 175, 176, 197, 207, 207, 208, 214, 218, 218, 227, 229, 233, 239, 239, 245, 246, 247, 247, 250, 250, 256, 274, 275, 279, 279, 296, 301, 302, 318, 322, 322, 325, 335, 336, 336, 354, 358, 361, 362, 367, 372, 374, 376, 379, 380, 380, 380, 382, 388, 404, 412, 412, 412, 421, 423, 449, 461, 461, 472, 487, 500, 508, 559], "ζ = 1/2*": [52, 57, 65, 75, 77, 87, 88, 95, 105, 110, 115, 135, 136, 138, 145, 149, 162, 164, 176, 179, 181, 182, 188, 192, 195, 196, 200, 213, 217, 220, 222, 222, 228, 233, 239, 242, 244, 252, 255, 260, 267, 269, 269, 279, 280, 296, 298, 308, 312, 313, 316, 320, 324, 330, 332, 337, 342, 343, 349, 351, 355, 356, 363, 365, 374, 377, 379, 380, 385, 385, 390, 392, 403, 408, 426, 427, 445, 448, 458, 498, 503, 520, 532, 556], "ζ = 1": [59, 59, 66, 66, 73, 92, 92, 93, 104, 111, 111, 135, 141, 141, 148, 155, 160, 175, 177, 177, 184, 184, 187, 188, 199, 209, 209, 211, 218, 222, 222, 227, 234, 234, 239, 239, 242, 242, 243, 259, 264, 267, 267, 267, 283, 283, 302, 305, 305, 315, 315, 315, 315, 331, 334, 341, 344, 344, 345, 350, 352, 361, 361, 364, 364, 377, 377, 377, 379, 383, 385, 394, 402, 402, 431, 431, 433, 445, 449, 504, 504, 513, 538, 591]}, "(ζ, ζ, 0)": {"ζ = 0": [0, 0, 0, 65, 72, 72, 85, 88, 98, 101, 103, 103, 127, 131, 133, 154, 156, 170, 170, 174, 174, 175, 176, 197, 207, 207, 208, 214, 218, 218, 227, 229, 233, 239, 239, 245, 246, 247, 247, 250, 250, 256, 274, 275, 279, 279, 296, 301, 302, 318, 322, 322, 325, 335, 336, 336, 354, 358, 361, 362, 367, 372, 374, 376, 379, 380, 380, 380, 382, 388, 404, 412, 412, 412, 421, 423, 449, 461, 461, 472, 487, 500, 508, 559], "ζ = 1/4*": [40, 49, 69, 71, 73, 78, 90, 92, 97, 112, 112, 121, 131, 133, 139, 151, 167, 168, 172, 174, 174, 183, 188, 191, 199, 201, 204, 211, 211, 216, 225, 230, 232, 236, 243, 249, 250, 250, 258, 260, 264, 266, 266, 277, 279, 285, 294, 296, 307, 314, 316, 322, 328, 329, 331, 338, 346, 352, 352, 359, 360, 362, 367, 371, 373, 376, 377, 381, 382, 384, 397, 399, 406, 417, 418, 425, 448, 454, 469, 490, 494, 509, 520, 559], "ζ = 1/2": [56, 68, 72, 73, 75, 94, 94, 96, 108, 112, 119, 133, 134, 146, 155, 160, 160, 162, 166, 174, 182, 183, 189, 193, 201, 205, 208, 210, 211, 218, 226, 228, 229, 232, 234, 246, 256, 261, 261, 262, 268, 277, 283, 285, 288, 290, 291, 295, 303, 315, 319, 319, 320, 322, 328, 332, 340, 346, 346, 349, 350, 354, 360, 360, 365, 371, 374, 377, 384, 384, 396, 397, 400, 413, 422, 432, 435, 448, 478, 495, 508, 517, 537, 556]}, "(0, 0, ζ)": {"ζ = 0": [0, 0, 0, 65, 72, 72, 88, 88, 98, 103, 103, 105, 127, 131, 131, 154, 156, 170, 170, 174, 175, 176, 181, 197, 207, 207, 208, 208, 214, 218, 218, 227, 233, 239, 239, 245, 245, 247, 250, 250, 256, 274, 275, 275, 279, 279, 293, 301, 302, 309, 322, 322, 325, 325, 335, 336, 336, 358, 361, 361, 362, 367, 372, 376, 376, 379, 380, 380, 380, 382, 404, 409, 412, 412, 412, 421, 423, 461, 461, 487, 500, 500, 508, 601], "ζ = 1/2*": [39, 39, 70, 71, 71, 77, 89, 89, 101, 107, 107, 120, 133, 137, 137, 151, 155, 170, 172, 172, 181, 182, 194, 199, 200, 200, 213, 213, 216, 220, 220, 225, 228, 230, 237, 242, 242, 243, 257, 260, 260, 270, 277, 277, 277, 283, 291, 291, 304, 316, 316, 318, 326, 326, 334, 338, 338, 350, 350, 354, 358, 358, 365, 373, 373, 375, 382, 382, 382, 383, 392, 397, 407, 407, 427, 434, 440, 447, 447, 502, 502, 511, 514, 597], "ζ = 1": [59, 59, 66, 66, 73, 92, 92, 93, 104, 111, 111, 135, 141, 141, 148, 155, 160, 175, 177, 177, 184, 184, 187, 188, 199, 209, 209, 211, 218, 222, 222, 227, 234, 234, 239, 239, 242, 242, 243, 259, 264, 267, 267, 267, 283, 283, 302, 305, 305, 315, 315, 315, 315, 331, 334, 341, 344, 344, 345, 350, 352, 361, 361, 364, 364, 377, 377, 377, 379, 383, 385, 394, 402, 402, 431, 431, 433, 445, 449, 504, 504, 513, 538, 591]}}, "density_of_states": {"bin_width_cm-1": 40, "percent_of_modes": [0, 6, 7, 6, 11, 12, 10, 9, 13, 12, 6, 2, 4, 2, 1]}, "mean_frequency_cm-1": 274, "mean_frequency_by_element_cm-1": {"Ba": 88, "Ca": 246, "Sc": 295, "F": 292}, "debye_temperature_of_the_mean_frequency_K": 526, "widest_gap_cm-1": 0, "zero_point_energy_meV_per_atom": 51.0, "vibrational_free_energy_meV_per_atom": {"50 K": 51, "100 K": 49, "200 K": 38, "298 K": 18, "600 K": -81, "1000 K": -271}, "vibrational_entropy_J_per_K_mol_atoms": {"50 K": 1.5, "100 K": 5.7, "200 K": 15.3, "298 K": 23.2, "600 K": 39.1, "1000 K": 51.5}, "isochoric_heat_capacity_J_per_K_mol_atoms": {"50 K": 3.3, "100 K": 9.6, "200 K": 17.9, "298 K": 21.2, "600 K": 23.9, "1000 K": 24.6}, "isochoric_specific_heat_at_298_K_J_per_g_K": 0.649, "mean_on_site_force_constant_N_per_m": {"Ba": 87, "Ca": 160, "Sc": 269, "F": 110}, "rms_displacement_along_one_axis_at_298_K_Å": {"Ba": 0.102, "Ca": 0.077, "Sc": 0.071, "F": 0.101}, "rms_displacement_along_one_axis_at_0_K_Å": {"Ba": 0.04, "Ca": 0.045, "Sc": 0.041, "F": 0.061}, "rms_displacement_by_axis_at_298_K_Å": {"Ba": {"c": 0.105, "perpendicular to c": 0.1}, "Ca": {"c": 0.076, "perpendicular to c": 0.077}, "Sc": {"c": 0.074, "perpendicular to c": 0.07}, "F": {"c": 0.101, "perpendicular to c": 0.101}}}, "ground_state": {"method": "r²SCAN", "program": "dft", "energy_above_hull_meV_per_atom": 2, "magnetic_order": "none"}, "notes_on_the_results": {"notes": ["The zone's boundary is listed only where a wave doubles the cell. The softest mode there has 78% of its kinetic energy on Ba and 15% on F, and moves the atoms mostly along c. Ba moves furthest.", "The spectrum has no gap wider than 6 cm⁻¹."]}, "run_times": {"this_property": ["r²SCAN single point (28 atoms, 32 k-points): 17 s on 4 vCPUs (AMD EPYC).", "r²SCAN single point, 61 runs: from 7 s (28 atoms, 32 k-points) to 25 s (56 atoms, 16 k-points) on 16 vCPUs (AMD EPYC), summing to 17 min.", "r²SCAN DFPT permittivity and Born charges with their ground state (28 atoms, 3×3×3 k-mesh, further k-points of its own for the field's response): 13 s on 16 vCPUs (AMD EPYC).", "phonopy, phonon spectrum and thermal properties from given force constants (28 atoms): 8 s on 4 vCPUs (AMD EPYC).", "phonopy, phonon density of states from given force constants (28 atoms): 4 s on 4 vCPUs (AMD EPYC).", "phonopy, phonon dispersion from given force constants (28 atoms): 2 s on 4 vCPUs (AMD EPYC).", "Together these used 4.7 vCPU-hours."]}}